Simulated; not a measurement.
{"formula": "ZnIn3AsTe4", "space_group": "P1", "property": "surface energy and band edges", "of": {"face": "(2 -1 0)", "terminations": ["Te, with In2AsTe (out of ZnIn3AsTe3) at 0.21 Å and Te at 2.17 Å beneath it as cut", "ZnInTe2 (out of ZnIn3AsTe3), with ZnIn3AsTe3 at 2.20 Å beneath it as cut"]}, "method": {"name": "r²SCAN+rVV10 on a slab", "program": "dft"}, "notes": ["The cut isn't flat, but goes round some atoms.", "The cut breaks 2.2 In–Te (2.81 to 2.83 Å), 2.2 Zn–Te (2.65 to 2.67 Å) and 1.5 In–As (2.62 Å) bonds per nm², for the two new faces together.", "The slab's two sides differ, so its energy and stress are their means, and any pair of numbers is in the order of the terminations.", "The slab is bare and stoichiometric. A learned potential (PET-OMat) chose its cut.", "The values leave out spin–orbit coupling.", "The remaining notes are on the crystal's structure and ground state.", "Without spin–orbit coupling, a narrow gap in r²SCAN+rVV10 of a compound of Sb, Te, Hg or Tl can be too wide as well as too narrow.", "With spin–orbit coupling a gap in r²SCAN+rVV10 is usually too narrow, so it needn't be nearer the real one than the gap without."], "caution": "Some of these results are doubtful; see the notes after them.", "values": {"mean_surface_energy_J_per_m2": null, "ionisation_energy_eV": null, "electron_affinity_eV": null}, "structure": {"cell": {"a": 6.144, "b": 7.514, "c": 7.537, "alpha": 80.52, "beta": 65.92, "gamma": 65.89}, "sites": [["Zn", "1a", 0, 0, 0], ["In", "1a", 0.2187, 0.3897, 0.1859], ["In", "1a", 0.6089, 0.192, 0.6133], ["In", "1a", 0.7928, 0.5871, 0.8097], ["As", "1a", 0.6764, 0.2766, 0.9063], ["Te", "1a", 0.085, 0.062, 0.2972], ["Te", "1a", 0.2682, 0.5254, 0.493], ["Te", "1a", 0.4283, 0.8893, 0.685], ["Te", "1a", 0.8185, 0.7157, 0.127]], "relaxed_in": "r²SCAN+rVV10", "starting_structure": "a guess, made by putting other elements into another crystal's structure, and relaxing or resizing it with learned potentials", "slab": {"atoms": 72, "thickness_A": 17.4, "surface_cell": {"a": 7.54, "b": 17.91, "gamma": 81.8}}}, "ground_state": {"method": "r²SCAN+rVV10", "program": "dft", "energy_above_hull_meV_per_atom": 1, "magnetic_order": "none"}, "notes_on_the_results": {"notes": ["As cut, the slab has an electric field inside, from a polar cut or from charge that passes between its sides, and it wasn't relaxed. Another termination of this face needn't have one. Such a field tilts a slab's levels, and makes its energy depend on its thickness. So its figures are unreliable, and none is given as a value."], "on_the_method": {"known_error": "None applies, since it gives no value."}}, "run_times": {"this_property": ["The learned potential PET-OMat, first guess at the structure, which DFT may not use (9 atoms): 15 s on 4 vCPUs (AMD EPYC).", "The learned potential PET-OMat, screening and relaxations of candidate slabs, 6 runs (at most 128 atoms): from 43 s (1 face) to 4.3 min (18 faces) on 16 vCPUs, summing to 13 min.", "r²SCAN+rVV10 single point, 34 runs: from 17 s (18 atoms, 32 k-points) to 6.3 min (72 atoms, 32 k-points, cell with vacuum) on 16 vCPUs, summing to 55 min.", "r²SCAN+rVV10 single point, 6 runs (9 atoms): from 17 s (42 k-points) to 30 s (72 k-points) on 4 vCPUs (AMD EPYC), summing to 2.1 min.", "r²SCAN+rVV10 relaxation in a fixed cell, 4 runs (3 k-points, cell with vacuum): from 51 s (45 atoms, 6 steps) to 3.5 min (72 atoms, 5 steps) on 16 vCPUs (AMD EPYC), summing to 6.9 min.", "r²SCAN+rVV10 single point with band energies, 3 runs: from 10 s (9 atoms, 80 k-points, bands at 1 k-point) to 4.4 min (72 atoms, 6 k-points, bands at 17 k-points, cell with vacuum) on 16 vCPUs (AMD EPYC), summing to 6.7 min.", "r²SCAN+rVV10 single point with band energies (9 atoms, 36 k-points, bands at 1 k-point): 21 s on 4 vCPUs (AMD EPYC).", "HSE06 single point with band energies (9 atoms, 80 k-points, bands at 3 k-points): 30 s on 32 vCPUs (AMD EPYC).", "HSE06 single point, 2 runs (45 atoms, 2 k-points, cell with vacuum): 92 s to 3.0 min each on 16 vCPUs (AMD EPYC).", "Together these used 23 vCPU-hours.", "These runs were for 11 cuts of its faces together."]}}